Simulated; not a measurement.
{"series": "The size of Cl on a site of Te in crystals with a gap, at the charge +1", "what_changes": "the host", "about": "These values are gathered from the members' own records, and the series may have further members that aren't given here. A pair of members is compared in the methods that have both. The methods disagree on it if two put it in opposite orders, each by more than any stated margin, and it's otherwise too close to tell if one is within that margin. Signs are counted likewise. A percentage is null where the mean size is within the margin. Agreement between methods doesn't show that they're right.", "quantities": [{"quantity": "the relaxation volume with the Fermi level tied to the conduction band's edge, in Å³", "methods_and_checks": ["Plane-wave PAW DFT, from supercells' stresses, with each method on its own lattice. Against measurements, and as a share of their mean size, HSE06 missed the volumes of 12 dopants in Si, Ge, GaAs and diamond by 20% on average, the pressure shifts of 16 levels in Si, Ge, GaAs and InP by 19%, and the traceless dipoles of 6 defects in Si and diamond by 26%, with every clear sign right. Most of those levels' shifts are largely the band's own. No other host was checked, and so no oxide or nitride."], "members": [{"member": "zinc-blende CdTe", "note": "The stress and the energies under pressure disagree on this volume.", "HSE06": 14.1, "DD-r²SCAN": 11.8, "r²SCAN": 10.9}, {"member": "zinc-blende ZnTe", "HSE06": 21.0, "DD-r²SCAN": 18.8, "r²SCAN": 18.1}], "agreement": {"margin": 0.7, "all methods": {"on_each_member's_sign": {"agree": 2, "disagree": 0}, "on_each_pair's_order": {"agree": 1, "disagree": 0}}, "DD-r²SCAN against HSE06": {"on_each_member's_sign": {"agree": 2, "disagree": 0}, "on_each_pair's_order": {"agree": 1, "disagree": 0}, "mean_difference": -2.25, "mean_absolute_difference_as_percent_of_the_mean_size": 12.8, "mean_absolute_difference_in_changes_between_members_as_percent_of_their_mean_size": 1.4}, "r²SCAN against HSE06": {"on_each_member's_sign": {"agree": 2, "disagree": 0}, "on_each_pair's_order": {"agree": 1, "disagree": 0}, "mean_difference": -3.05, "mean_absolute_difference_as_percent_of_the_mean_size": 17.4, "mean_absolute_difference_in_changes_between_members_as_percent_of_their_mean_size": 4.3}}}]}